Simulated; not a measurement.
{"formula": "SrSnV2O8", "space_group": "C2/c", "property": "orbital make-up of the electronic states", "method": {"name": "r²SCAN, with Löwdin's projections of the states", "program": "our DFT code", "known_error": "In our tests on 61 crystals, our DFT code and VASP agreed within 0.05 eV on a centre and 1 point on a share nine times in ten, but another choice of orbitals often changes a share by 10 to 60% of itself, and typically moves a centre by 0.1 eV, or by 0.3 for an early metal's d and 0.7 for a metal's p."}, "notes": ["Our DFT code projects the states on free atoms' orbitals, made orthogonal by Löwdin's method, and our own script averages over energy, so counts and shares are approximate.", "A shell's centre is the mean energy of the middle 80% of its filled states, over all its element's atoms, and its marks are the means around their 10% and 90% points. Its count includes its share of the bonds, so a formally empty shell has one too.", "What a shell has below the lowest energy that is counted, as in the 2s bands of N, O and F, is left out, so its count can be short.", "Energies are from the valence-band top, and states are counted down to −12 eV, or −17 for Sn 5s. A shell may have gaps between its marks, so its centre is a mean and needn't be a level. Weight in a distant band can pull a mark far out, and the centre too.", "The shares of the highest filled and the lowest empty state are means over any states that are degenerate with them. Those within 0.3 eV can differ, since a flatter band nearby can outweigh that state.", "The rest of the states lies in shells that aren't named, such as most elements' outer s, or in no orbital, as between the atoms. Most metals' empty p shells aren't projected on, so their neighbours' counts and shares take in part of that weight.", "The empty d shell of Sr is projected on for the shares, and not for the counts.", "The d shell of Sr is wide enough to take in part of the neighbours' states, so its weight in the filled states can be too high.", "These states are calculated without spin–orbit coupling, which would split Sn 5p.", "The remaining notes are on the crystal's structure and ground state.", "In our tests on thirteen oxides of pentavalent V, the gap in r²SCAN was from 13% narrower than the measured one to 30% wider, and more often wider."], "structure": {"cell": {"a": 16.718, "b": 5.669, "c": 8.583, "beta": 118.91}, "sites": [["Sr", "4e", 0, 0.6724, 0.25], ["Sn", "4c", 0.25, 0.25, 0], ["V", "8f", 0.1404, 0.2327, 0.2611], ["O", "8f", 0.0396, 0.2804, 0.087], ["O", "8f", 0.1375, 0.0408, 0.8557], ["O", "8f", 0.1589, 0.4722, 0.4033], ["O", "8f", 0.2254, 0.2254, 0.2083]], "relaxed_in": "r²SCAN", "starting_structure": "a guess, made by putting other elements into another crystal's structure, and relaxing or resizing it with learned potentials"}, "values": {"filled_shells": {"Sn 5s": {"electrons_per_atom": 0.6, "centre_eV": -6.23, "lower_mark_eV": -6.3, "upper_mark_eV": -5.3}, "Sn 5p": {"electrons_per_atom": 0.8, "centre_eV": -3.94, "lower_mark_eV": -4.3, "upper_mark_eV": -2.0}, "V 3d": {"electrons_per_atom": 2.9, "centre_eV": -2.78, "lower_mark_eV": -4.2, "upper_mark_eV": -1.7}, "O 2p": {"electrons_per_atom": 4.9, "centre_eV": -1.81, "lower_mark_eV": -3.9, "upper_mark_eV": -0.4}}, "shares_within_0.3_eV_of_the_valence_band_top_percent": {"O 2p": 97, "V 3d": 1, "the rest": 1}, "shares_within_0.3_eV_of_the_conduction_band_bottom_percent": {"V 3d": 63, "O 2p": 20, "Sn 5s": 9, "Sn 5p": 1, "Sr 4d": 1, "the rest": 6}, "shares_of_the_highest_filled_state_percent": {"O 2p": 99, "the rest": 1}, "shares_of_the_lowest_empty_state_percent": {"V 3d": 64, "O 2p": 17, "Sn 5s": 11, "Sn 5p": 2, "the rest": 6}}, "ground_state": {"method": "r²SCAN", "program": "our DFT code", "energy_above_hull_meV_per_atom": 0, "magnetic_order": "none"}, "run_times": {"this_property": ["Our DFT code, r²SCAN single point with density of states, 2 runs (24 atoms, 100 k-points, 968-point k-mesh for the density of states): 71 to 85 s each on 16 vCPUs (AMD EPYC).", "Of these, the runs added for the analysis of the shells (methods run: r²SCAN) used 23 vCPU-minutes.", "Of these, the runs added for the analysis of the band edges (methods run: r²SCAN) used 19 vCPU-minutes.", "A calculation may also rest on runs that weren't added for it."]}}